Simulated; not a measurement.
{"formula": "YAsO", "space_group": "Imm2", "property": "plasma frequency and Fermi velocity", "method": {"name": "r²SCAN", "program": "The DFT code and BoltzTraP2 26.3.1", "known_error": "In our tests on 28 metals, its plasma frequencies missed the measured ones by 13% in the median and were mostly too high, most of all in the magnets Fe and FeSn, at 1.7 and 2.6 times the measured."}, "notes": ["BoltzTraP2 interpolated the bands from 2236 irreducible k-points. The sums over the Fermi surface are at 300 K, without spin–orbit coupling. The plasma frequency is Drude's, unscreened. All electrons are taken to have one mean free path λ, which isn't calculated. Correlations that make electrons heavier are left out."], "values": {"plasma_frequency_eV": 3.65, "rms_fermi_velocity_1e5_m_per_s": 8.79, "resistivity_times_mean_free_path_1e-16_ohm_m2": 37.4, "lowest_plasma_frequency_eV": 1.06, "highest_plasma_frequency_eV": 5.47, "resistivity_times_mean_free_path_along_best_axis_1e-16_ohm_m2": 19.0, "resistivity_times_mean_free_path_along_worst_axis_1e-16_ohm_m2": 229}, "structure": {"cell": {"a": 3.938, "b": 14.19, "c": 3.96}, "sites": [["Y", "4d", 0, 0.174, 0], ["As", "2a", 0, 0, 0.4982], ["As", "2b", 0, 0.5, 0.4138], ["O", "4d", 0, 0.2494, 0.5005]], "relaxed_in": "r²SCAN", "starting_structure": "a guess, made by putting other elements into another crystal's structure, and relaxing or resizing it with learned potentials"}, "ground_state": {"method": "r²SCAN", "program": "dft", "energy_above_hull_meV_per_atom": 8, "magnetic_order": "none"}, "notes_on_the_results": {"notes": ["The plasma frequency is 5.47 eV along a, 3.00 along c and 1.06 along b, with a root mean square of 3.65. On their own k-mesh, these sums have 0.12 states per eV and atom at the Fermi level.", "The resistivity times λ is 19.0 × 10⁻¹⁶ Ω m² along a, 43.0 along c and 229 along b, with a harmonic mean of 37.4."]}, "run_times": {"this_property": ["r²SCAN single point with band energies (6 atoms, 392 k-points, bands at 130 k-points): 33 s on 4 vCPUs (AMD EPYC).", "r²SCAN single point with band energies, 6 runs (6 atoms, 392 k-points): from 9 s (bands at 322 k-points) to 36 s (bands at 2,236 k-points) on 16 vCPUs (AMD EPYC), summing to 1.8 min.", "BoltzTraP2, band interpolation and Boltzmann transport, 4 runs (6 atoms, 3 bands): from 5 s (130 irreducible k-points) to 22 s (2,236 irreducible k-points) on 4 vCPUs (Intel Xeon), summing to 40 s.", "Together these used 34 vCPU-minutes."]}}